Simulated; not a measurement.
{"formula": "Pd6Pt2Al", "space_group": "P4_2/mnm", "property": "orbital make-up of the electronic states", "method": {"name": "r²SCAN, with Löwdin's projections of the states", "program": "our DFT code", "known_error": "In our tests on 61 crystals, our DFT code and VASP agreed within 0.05 eV on a centre and 1 point on a share nine times in ten, but another choice of orbitals often changes a share by 10 to 60% of itself, and typically moves a centre by 0.1 eV, or by 0.3 for an early metal's d and 0.7 for a metal's p."}, "notes": ["Our DFT code projects the states on free atoms' orbitals, made orthogonal by Löwdin's method, and our own script averages over energy, so counts and shares are approximate.", "A shell's centre is the mean energy of the middle 80% of its filled states, over all its element's atoms, and its marks are the means around their 10% and 90% points. Its count includes its share of the bonds, so a formally empty shell has one too.", "Energies are from the Fermi level, and states are counted down to −12 eV, or −17 for Al 3p. A shell may have gaps between its marks, so its centre is a mean and needn't be a level. Weight in a distant band can pull a mark far out, and the centre too.", "Densities of states are of both spins, and are converged to about 5%, except beside narrow peaks and in dips. Those at the Fermi level are averaged over about 0.1 eV, so beside a steep edge they take in its tail.", "The rest of the states lies in shells that aren't named, such as most elements' outer s, or in no orbital, as between the atoms. Most metals' empty p shells aren't projected on, so their neighbours' counts and shares take in part of that weight.", "These states are calculated without spin–orbit coupling, which would split Pt 5d."], "structure": {"cell": {"a": 8.279, "c": 3.883}, "sites": [["Pd", "4f", 0.3329, 0.3329, 0], ["Pd", "8i", 0.0014, 0.6704, 0], ["Pt", "4g", 0.3403, 0.6597, 0], ["Al", "2a", 0, 0, 0]], "relaxed_in": "r²SCAN", "starting_structure": "a guess, made by putting other elements into another crystal's structure, and relaxing or resizing it with learned potentials"}, "values": {"filled_shells": {"Pd 4d": {"electrons_per_atom": 9.3, "centre_eV": -2.76, "lower_mark_eV": -5.0, "upper_mark_eV": -0.7}, "Pt 5d": {"electrons_per_atom": 9.0, "centre_eV": -3.1, "lower_mark_eV": -5.2, "upper_mark_eV": -0.6}, "Al 3p": {"electrons_per_atom": 2.0, "centre_eV": -4.31, "lower_mark_eV": -6.4, "upper_mark_eV": -1.5}}, "states_at_the_fermi_level_per_eV_per_atom": 1.14, "mean_states_per_eV_per_atom_in_ranges_from_the_fermi_level": {"−1.5 to 0 eV": 1.46, "−0.3 to 0 eV": 1.09, "0 to 0.3 eV": 0.84, "0 to 1.5 eV": 0.41}, "shares_at_the_fermi_level_percent": {"Pd 4d": 65, "Pt 5d": 26, "Al 3p": 2, "the rest": 7}, "states_at_the_fermi_level_per_eV_per_atom_of_its_element": {"Pd 4d": 1.12, "Pt 5d": 1.34, "Al 3p": 0.16}}, "ground_state": {"method": "r²SCAN", "program": "our DFT code", "energy_above_hull_meV_per_atom": 6, "magnetic_order": "none"}, "notes_on_the_results": {"notes": ["Within 1.5 eV of the Fermi level the density of states, per eV and atom and averaged over about 0.1 eV, is highest (1.84) at −0.75 eV. Within 1.5 eV of the Fermi level it is lowest (0.24) at the upper end of that range."]}, "run_times": {"this_property": ["Our DFT code, r²SCAN single point with density of states (18 atoms, 225 k-points, 1,088-point k-mesh for the density of states): 70 s on 16 vCPUs (Intel Xeon)."]}}